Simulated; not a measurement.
{"title": "Ordered monolayers of R–COOH (R = butyl) on bare TiN(100)", "method": "Plane-wave PAW DFT in VASP 6.6.1, at 0 K with no vibrations. rev-vdW-DF2 relaxed the structures, and r²SCAN+rVV10, optB88-vdW and BEEF-vdW are single points on those. The three vdW-DFs use VASP's recommended PAW datasets at 500 eV, and r²SCAN+rVV10 harder ones at 600 eV. The single points have real-space projectors, a dipole correction and on a metal a finer mesh of k-points than the relaxations. Smearing is Gaussian, of 0.15 eV on a metal and otherwise 0.03, and energies are extrapolated to none. At each density, rigid molecules with extended chains were packed from random starts, the learned potential PET-MAD-S with D3 relaxed and varied the best of those, and DFT relaxed the lowest few. The free molecule is the lowest of up to four conformers, with its chain extended.", "known_errors": "This kind of calculation missed our marks against measured monolayers, each of which was compared at its measured density, or else at the one with the lowest energy per molecule. For 33 layers the change of work function was off by 0.5 to 0.6 eV (69 to 87%, by the functional), mostly too negative, which is about as poor as guessing one value. Only 8 of those were measured from a clean face, and there rev-vdW-DF2 was off by 0.4 eV (56%). The tilts of 22 were off by 23° (109%), mostly too large. The thicknesses of 13 were off by 18%, and the densities of 18 by 19%, both mostly too small. The energies are unchecked. A second, harder search of 55 random layers found a packing over 0.1 eV lower for 3 of them, by up to 0.3 eV (16%). It moved their changes of work function, which depend strongly on the packing, by about 0.14 eV (12%) on average, and by up to 1.6 eV. Finer k-points moved 16 layers' energies by at most 0.02 eV (0.3% on average). The layer is a perfect crystal with at most three molecules in its cell, on a flat face. So small a cell can space the heads unevenly, which overstates a layer's crowding. A real layer has disordered chains, domains and pinholes, and may rebuild the face, as thiolates do on Cu, Ag and Au by binding adatoms. The search started from the stated form of the head, with acidic protons free to move, so another form may be lower. No barrier to forming the layer, or to its falling apart, was calculated. The energies leave out the entropy that a gas loses on binding, and any solvent, so they don't by themselves say which density forms. ", "face": {"name": "bare TiN(100)", "made": "The slab was cut from the bulk crystal, with 4 atomic layers. The lowest 2 are held at the bulk's places. It keeps the lattice constants of r²SCAN+rVV10, and was relaxed again in each layer's own cell."}, "molecule": {"formula": "C₅H₁₀O₂", "smiles": "OC(=O)CCCC", "R": "butyl"}, "equation": "R–COOH → RCOO* + ½ H₂", "notation": "* marks what is on the face, and a negative energy is downhill from the clean face and the gas. A tilt is from the face's normal, and the thickness runs from the clean face's highest atom to each molecule's highest, both other than H, and is averaged over the cell's molecules. The change of work function is that of the vacuum level over the face, against that under the slab.", "layers": [{"molecules_per_nm²": 4.48, "area_per_molecule_Å²": 22.3, "molecules_in_the_cell": 2, "k_points": "4×10", "energy_of_the_equation_per_molecule_eV": {"rev-vdW-DF2": -2.56, "r²SCAN+rVV10": -2.82, "optB88-vdW": -2.87, "BEEF-vdW": -2.33}, "energy_per_area_in_rev-vdW-DF2_eV_per_nm²": -11.5, "change_of_work_function_eV": {"rev-vdW-DF2": 0.09, "r²SCAN+rVV10": 0.21, "optB88-vdW": 0.15, "BEEF-vdW": 0.24}, "work_function_of_the_clean_slab_eV": {"rev-vdW-DF2": 3.19, "r²SCAN+rVV10": 2.79, "optB88-vdW": 3.18, "BEEF-vdW": 3.14}, "tilt_of_each_tail_degrees": [38, 50], "thickness_Å": 6.7, "gauche_bonds_within_the_cell's_tails": 0, "each_molecule's_bonds_to_the_face_Å": ["O–Ti 2.06, O–Ti 2.08", "O–Ti 2.07, O–Ti 2.07"], "packings_relaxed_with_the_potential": 80, "DFT's_other_packings_above_it_eV_per_molecule": [0.02, 0.03]}, {"molecules_per_nm²": 3.74, "area_per_molecule_Å²": 26.8, "molecules_in_the_cell": 1, "k_points": "7×10", "energy_of_the_equation_per_molecule_eV": {"rev-vdW-DF2": -2.54, "r²SCAN+rVV10": -2.8, "optB88-vdW": -2.84, "BEEF-vdW": -2.32}, "energy_per_area_in_rev-vdW-DF2_eV_per_nm²": -9.5, "change_of_work_function_eV": {"rev-vdW-DF2": 0.16, "r²SCAN+rVV10": 0.27, "optB88-vdW": 0.2, "BEEF-vdW": 0.28}, "work_function_of_the_clean_slab_eV": {"rev-vdW-DF2": 3.2, "r²SCAN+rVV10": 2.79, "optB88-vdW": 3.2, "BEEF-vdW": 3.15}, "tilt_of_each_tail_degrees": [57], "thickness_Å": 5.9, "gauche_bonds_within_the_cell's_tails": 0, "each_molecule's_bonds_to_the_face_Å": ["O–Ti 2.07, O–Ti 2.08"], "packings_relaxed_with_the_potential": 67, "DFT's_other_packings_above_it_eV_per_molecule": [0.0, 0.08]}, {"molecules_per_nm²": 3.2, "area_per_molecule_Å²": 31.2, "molecules_in_the_cell": 2, "k_points": "5×6", "energy_of_the_equation_per_molecule_eV": {"rev-vdW-DF2": -2.55, "r²SCAN+rVV10": -2.83, "optB88-vdW": -2.86, "BEEF-vdW": -2.27}, "energy_per_area_in_rev-vdW-DF2_eV_per_nm²": -8.2, "change_of_work_function_eV": {"rev-vdW-DF2": 0.2, "r²SCAN+rVV10": 0.31, "optB88-vdW": 0.24, "BEEF-vdW": 0.31}, "work_function_of_the_clean_slab_eV": {"rev-vdW-DF2": 3.19, "r²SCAN+rVV10": 2.79, "optB88-vdW": 3.19, "BEEF-vdW": 3.15}, "tilt_of_each_tail_degrees": [84, 93], "thickness_Å": 4.6, "gauche_bonds_within_the_cell's_tails": 0, "each_molecule's_bonds_to_the_face_Å": ["O–Ti 2.05, O–Ti 2.09", "O–Ti 2.09, O–Ti 2.09"], "packings_relaxed_with_the_potential": 80, "DFT's_other_packings_above_it_eV_per_molecule": [0.0, 0.04]}], "between_the_densities": {"molecules_per_nm²_with_the_lowest_energy_per_molecule": {"rev-vdW-DF2": 4.48, "r²SCAN+rVV10": 3.2, "optB88-vdW": 4.48, "BEEF-vdW": 4.48}, "one_density_is_within_0.05_eV_of_the_lowest_in_every_method": true, "energy_of_each_added_molecule_eV": {"from 3.20 to 3.74 per nm²": {"rev-vdW-DF2": -2.4, "r²SCAN+rVV10": -2.6, "optB88-vdW": -2.7, "BEEF-vdW": -2.6}, "from 3.74 to 4.48 per nm²": {"rev-vdW-DF2": -2.7, "r²SCAN+rVV10": -2.9, "optB88-vdW": -3.0, "BEEF-vdW": -2.4}}, "note": "An added molecule's energy is a small difference between two layers, which magnifies their errors several times."}, "structure_of_one_layer": {"molecules_per_nm²": 4.48, "cell_Å": [[-0.0, 10.77, 0.0], [-4.142, -0.828, 0.0], [0.0, 0.0, 36.0]], "atoms_Å": ["Ti -0.41 2.07 1.00 held", "N -2.49 1.66 1.00 held", "Ti -2.49 1.66 3.11 held", "N -0.41 2.07 3.11 held", "Ti -0.41 2.09 5.22", "N -2.48 1.66 5.26", "Ti -2.48 1.66 7.37", "N -2.93 3.73 7.31", "Ti -2.90 3.73 1.00 held", "N -0.83 4.14 1.00 held", "Ti -0.83 4.14 3.11 held", "N -2.90 3.73 3.11 held", "Ti -2.91 3.73 5.23", "N -0.84 4.14 5.26", "Ti -0.85 4.14 7.37", "N -1.27 6.20 7.31", "Ti -3.73 7.87 1.00 held", "N -1.66 8.28 1.00 held", "Ti -1.66 8.28 3.11 held", "N -3.73 7.87 3.11 held", "Ti -3.72 7.85 5.22", "N -1.65 8.28 5.26", "Ti -1.65 8.29 7.37", "N -2.06 -0.41 7.37", "Ti -2.07 -0.41 1.00 held", "N 0.00 0.00 1.00 held", "Ti 0.00 0.00 3.11 held", "N -2.07 -0.41 3.11 held", "Ti -2.07 -0.41 5.24", "N 0.01 0.00 5.24", "Ti 0.01 0.00 7.23", "N -0.39 2.06 7.31", "Ti -1.24 6.21 1.00 held", "N -3.31 5.80 1.00 held", "Ti -3.31 5.80 3.11 held", "N -1.24 6.21 3.11 held", "Ti -1.25 6.21 5.23", "N -3.32 5.79 5.26", "Ti -3.34 5.80 7.37", "N -3.71 7.89 7.31", "O -2.23 1.91 9.42", "C -1.58 2.85 10.00", "O -1.03 3.84 9.40", "C -1.39 2.75 11.50", "C -1.11 4.08 12.19", "C -0.86 3.91 13.69", "C -0.63 5.24 14.41", "H -0.54 2.06 11.64", "H -2.28 2.24 11.92", "H -0.24 4.56 11.71", "H -1.96 4.76 12.03", "H -1.72 3.38 14.16", "H 0.02 3.25 13.84", "H -0.44 5.09 15.49", "H 0.24 5.77 13.99", "H -1.50 5.90 14.31", "O 0.52 6.84 9.41", "C -0.36 7.54 10.00", "O -1.33 8.15 9.41", "C -0.24 7.73 11.49", "C 0.02 9.20 11.86", "C 0.31 9.37 13.35", "C 0.53 10.83 13.75", "H 0.57 7.08 11.86", "H -1.18 7.39 11.97", "H 0.89 9.56 11.27", "H -0.84 9.81 11.55", "H -0.53 8.95 13.93", "H 1.20 8.77 13.62", "H 0.79 10.92 14.81", "H 1.34 11.28 13.16", "H -0.38 11.42 13.57"]}, "run_times": ["rev-vdW-DF2 relaxation of a molecule in VASP, with the learned potential PET-MAD-S choosing the steps, 2 runs (17 atoms): 191 to 204 s each on 32 vCPUs (AMD EPYC).", "single points of a molecule in VASP, in rev-vdW-DF2, optB88-vdW, BEEF-vdW (17 atoms): 233 s on 32 vCPUs (AMD EPYC).", "single points of a molecule in VASP, in r²SCAN+rVV10 (17 atoms): 247 s on 32 vCPUs (Intel Xeon).", "rev-vdW-DF2 relaxation of a molecule in VASP, with the learned potential PET-MAD-S choosing the steps (2 atoms): 160 s on 8 vCPUs (AMD EPYC).", "single points of a molecule in VASP, in rev-vdW-DF2, optB88-vdW, BEEF-vdW (2 atoms): 206 s on 8 vCPUs (AMD EPYC).", "single points of a molecule in VASP, in r²SCAN+rVV10 (2 atoms): 183 s on 8 vCPUs (AMD EPYC).", "search over packings with the learned potential PET-MAD-S and D3, 2 runs (72 to 88 atoms): 375 to 505 s each on 32 vCPUs (AMD EPYC, Intel Xeon).", "rev-vdW-DF2 relaxation in VASP, with the learned potential PET-MAD-S choosing the steps, 8 runs (56 to 88 atoms): 1,336 to 3,381 s each on 32 vCPUs (AMD EPYC, Intel Xeon).", "rev-vdW-DF2 relaxation in VASP, with the learned potential PET-MAD-S choosing the steps, 8 runs (24 to 40 atoms): 943 to 5,484 s each on 16 vCPUs (AMD EPYC, Intel Xeon).", "single points in VASP, in rev-vdW-DF2, optB88-vdW, BEEF-vdW, 4 runs (56 to 88 atoms): 2,208 to 5,516 s each on 32 vCPUs (AMD EPYC).", "single points in VASP, in rev-vdW-DF2, optB88-vdW, BEEF-vdW, 4 runs (24 to 40 atoms): 2,056 to 4,457 s each on 16 vCPUs (AMD EPYC).", "single points in VASP, in r²SCAN+rVV10, 6 runs (24 to 88 atoms): 2,688 to 11,806 s each on 32 vCPUs (AMD EPYC).", "single points in VASP, in rev-vdW-DF2, with spin, 2 runs (72 to 88 atoms): 966 to 1,855 s each on 32 vCPUs (AMD EPYC, Intel Xeon).", "search over packings with the learned potential PET-MAD-S and D3 (40 atoms): 193 s on 16 vCPUs (AMD EPYC).", "single points in VASP, in rev-vdW-DF2, with spin (40 atoms): 1,147 s on 16 vCPUs (AMD EPYC)."]}